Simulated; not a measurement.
{"film": "amorphous InGaZnO₄ (cooled at 3 K/ps)", "defect": "one added O", "series": "Added O atoms in amorphous InGaZnO₄ (cooled at 3 K/ps), from site to site", "method": "Plane-wave PAW DFT in our DFT code, at the one k-point (¼, ¼, ¼) and at the film's own fixed lattice. r²SCAN found the structures, with the middle of a smooth cutoff at 330 eV in the searches and then at 540 eV. HSE06, DD-PBE0 and HISS are single points at those structures, at 510 eV. DD-PBE0 has 1/ε∞ = 0.275 of exact exchange, by the film's calculated ε∞, and HISS is a double range-separated hybrid. An even number of electrons was relaxed without spin, and then tested for a lower magnetic state in r²SCAN, but in the hybrids only at a peroxide's saddles with a narrow gap. \"HSE06, relaxed\" is no single point, but has each structure converged again in HSE06. At each charge DFT relaxed starting structures about the site. Where a first round of those gave a form of the wanted sort, with an even number of electrons, a learned potential proposed more. The lowest form of that sort was taken, which needn't be the lowest in the cell. Where hops were searched, it then settled, step by step, into any lower minimum that it reaches with its charge kept, either over less than 0.2 eV or, if that minimum is no hop away, by a way no higher than its lowest hop. The film wasn't annealed about it. At −2 the added O is an oxide ion like the rest, and is taken to be the one that is left over when all O are matched to the perfect film's sites by the least movement. At 0 two O are bonded, as a peroxide. The first starts lay within about 3.5 Å of the chosen O, and were followed wherever they relaxed to. The charge −1, which has one hole within 4.2 Å of the added O, was searched from their forms. A single hole counts as trapped if two atoms have at least 0.45 of its spin in r²SCAN, by Hirshfeld's moments. r²SCAN tends to spread a hole, and to distort the film too little about it. It may find none where a hybrid would, and the hybrids' single points may bind one too weakly. That, or a missed form, would make the correlation energy U too low. So a hole was also relaxed in HSE06 directly, with the metals pushed back from one O near the defect, and the spin set there. It began from r²SCAN's lowest minimum, or from the form with no hole, and r²SCAN's starts may include its result. In \"HSE06, relaxed\", levels and comparisons between sites take the lower of the two forms, unless that hole went over 4.2 Å away. Where it's over 0.1 eV the lower, those comparisons leave out the other methods' values that involve this charge, as a film's means always do. They leave out those values in every method where HSE06's hole didn't stay at the defect, and r²SCAN's lies over 0.2 eV above one that spread or went elsewhere. A hop moves the defect by over 1.5 Å, or changes which anions are bonded to each other. It keeps its charge all the way, and in r²SCAN has a barrier back of at least 0.15 eV. Ways on which the charge leaves for a band weren't aimed at, and don't count. An oxide ion often moves by pushing on the next, so any O within 3 Å of it may make that move. But where the spare's own place moves no more than 1.5 Å, it's called a rearrangement, and isn't ranked among the ion's hops. A peroxide's paths were searched without spin, so a lower one on which its two holes part would be missed. A hop's barrier is r²SCAN's highest saddle over the start, with no zero-point energy or correction for images. Where it has several, those within 0.1 eV of that one were tested too, and some lower ones, as where its prefactor is large. So was every saddle at which a peroxide's bond is over 1.6 Å long, or shared with a third O, as the hybrids raise those. Its rate adds the waiting time over any of them that lengthens the wait by a quarter or more in some method. An untested one may still be the slowest. A rate is along that one way, and counts no time in any minimum but the start. A hop's end may fall further. A single hop may be undone, so these aren't the activation energies of diffusion. Climbing-image nudged elastic bands (NEBs) ran towards the likeliest neighbouring minima. A saddle was sought at each hump, and any that converged was relaxed down both sides, until saddles, or NEBs with no hump, joined the two ends, or a few rounds had run. The lowest hops found are given, with each sort of end in turn. Rates are from harmonic transition-state theory with quantum modes and no thermal expansion, times Skodje and Truhlar's tunnelling factor for a parabolic barrier. A prefactor is one saddle's rate divided by exp(−barrier/kT), so it includes the zero-point energy, which the barrier leaves out. Every method's rate has r²SCAN's prefactor, in which any other mode within 15 cm⁻¹ of zero counts as 15. The modes are the whole cell's, at the lower cutoff. Structures and charges are r²SCAN's. A way that was still unjoined after a few rounds of NEBs was dropped, unless those put it under every joined hop, in which case more were run. In, Ga and Zn count as bonded to O, F or N within 2.65, 2.35 and 2.5 Å, and to Cl within 0.35 more. Two anions are bonded within 2.1 Å, or 2.3 with Cl. A metal's count of O leaves out an added O₂. Its bond to O is broken or made if it passes that length by 0.15 Å on both sides.", "film's_making": "The film is modelled by 8 cubic, periodic and stoichiometric cells of 168 atoms, with no surface and no hydrogen of their own. A learned potential cooled each from a melt, at 3 K/ps from 1,900 to 700 K, at no pressure. r²SCAN relaxed the cells to zero pressure, though a cube keeps a shear stress of about 1 GPa, and aged them: it put a vacancy (neutral, and +2) or a proton at each O, or a hydride beside each metal atom, relaxed, undid that and relaxed again, and kept any form that was over 0.04 eV lower with no O–O or metal–metal bond. A wider search can still find lower ones. A sputtered or ALD film isn't made so, and its structure may differ.", "known_errors": "At 14 sites of seven such defects in two compositions, r²SCAN's search was repeated with about twice the starts and paths. Two, of F and Cl in an O's place, found lower starts and hadn't ended. Of the others' 14 lowest barriers, eight stayed within 0.05 eV, and six fell, by 3 to 23%, so a lower hop is often missed. Converged again in cells four times as large, in r²SCAN at the lower cutoff, 13 barriers moved by 0.06 eV (root mean square; 4% of their mean), and one of them by about 20%. Another, which moves 26 atoms, didn't converge there. At the same structures, 94 r²SCAN barriers, none of them O₂'s, differed in VASP by 0.05 eV (root mean square; 4% of their mean), and the oxide ion's by 9%. Against the RPA at the same structures, 131 barriers of F, Cl, N₂ and the oxide ion differed by 8% in r²SCAN, 4% in HSE06, 5% in DD-PBE0 and 14% in HISS (root mean squares, over their mean of 1.3 eV). But 31 of a peroxide were on average 5% under the RPA's in r²SCAN, and 28% over it in HSE06, 33% in DD-PBE0 and 55% in HISS. These defects' prefactors weren't tested, and nor was the harmonic approximation.", "lab_check": "We know of no measured barrier or rate that is surely this defect's, so these values are unchecked.", "cell": {"atoms": "In24 Ga24 Zn24 O96", "side_Å": 12.9, "film's_density_g/cm³": 5.88}, "site": "cell 7, site 75, an O that was chosen at random, apart from its cell's others", "charges": [{"charge": "−2", "start": {"it_is": "an oxide ion", "its_anions": [{"atom": "O", "its_metals_(and_how_many_O_each_has)": "Ga at 1.92 Å (5 O), Ga at 1.98 Å (5 O), Zn at 2.01 Å (5 O), Ga at 2.14 Å (5 O)", "Bader_charge_e": -1.34}]}, "other_charges'_lowest_forms,_with_electrons_at_the_conduction_edge": {"0": {"away_Å": 7.7, "over_this_start,_with_that_move_but_no_barrier_eV": {"r²SCAN": 2.18, "HSE06": 2.47, "DD-PBE0": 3.26, "HISS": 3.15, "HSE06, relaxed": 2.55}}, "−1": {"away_Å": 0.2, "over_this_start,_with_that_move_but_no_barrier_eV": {"HSE06, relaxed": 1.78}}}, "search": "22 relaxations at neighbouring places, 12 NEBs and 11 saddles, some of which may be the same", "hops": [{"hop": "the spare oxide ion moves on", "the_spare's_place_moves,_whichever_O_takes_it,_by_Å": 4.0, "saddles_on_the_way": 1, "film's_change": {"furthest_move": "O by 1.68 Å", "move_over_0.5_Å": "2 O", "bonds_broken": "3 Ga–O and 1 Zn–O", "bonds_made": "1 In–O and 1 Ga–O"}, "saddle": {"its_unstable_mode_moves_most": "O", "moving_O's_metals": "Ga at 1.82 Å (5 O), Ga at 1.95 Å (5 O), In at 2.04 Å (6 O)", "atoms_within_3.5_Å_of_the_moving_O_xyz": "O 0.00 0.00 0.00; Ga 1.67 -0.64 -0.34; Ga 0.24 1.91 -0.31; In -2.04 0.01 -0.01; O -1.47 1.96 0.56; O 1.43 1.13 -1.81; O 1.77 -1.07 1.59; In -0.19 -1.73 2.22; O 1.36 -2.11 -1.42; O 1.69 2.38 0.75; O -2.20 -1.54 1.64; Zn 0.27 0.37 -3.18; O -2.67 -1.84 -0.99; O -2.66 0.61 -2.05; O 3.44 -0.25 -0.32", "imaginary_wavenumber_cm⁻¹": 83}, "end": {"it_is": "an oxide ion", "its_anions": [{"atom": "O", "its_metals_(and_how_many_O_each_has)": "Ga at 1.88 Å (5 O), In at 2.00 Å (6 O), In at 2.11 Å (6 O)", "Bader_charge_e": -1.29}]}, "end_over_the_start_eV": {"r²SCAN": 0.53, "HSE06": 0.5, "DD-PBE0": 0.49, "HISS": 0.38, "HSE06, relaxed": 0.5}, "barrier_eV": {"r²SCAN": 0.82, "HSE06": 0.8, "DD-PBE0": 0.79, "HISS": 0.76, "HSE06, relaxed": 0.81}, "barrier's_range_across_methods": {"eV": 0.05, "percent_of_their_mean": 7}, "zero-point_change_eV": 0.01, "rates": {"100 °C": {"prefactor_THz": 2.7, "log10_of_the_rate_per_second": {"r²SCAN": 1.4, "HSE06": 1.7, "DD-PBE0": 1.7, "HISS": 2.2, "HSE06, relaxed": 1.6}, "range_in_decades": 0.7}, "250 °C": {"prefactor_THz": 3.1, "log10_of_the_rate_per_second": {"r²SCAN": 4.6, "HSE06": 4.8, "DD-PBE0": 4.8, "HISS": 5.2, "HSE06, relaxed": 4.7}, "range_in_decades": 0.5}, "400 °C": {"prefactor_THz": 3.3, "log10_of_the_rate_per_second": {"r²SCAN": 6.4, "HSE06": 6.5, "DD-PBE0": 6.6, "HISS": 6.8, "HSE06, relaxed": 6.5}, "range_in_decades": 0.4}}}, {"hop": "the spare oxide ion moves on", "the_spare's_place_moves,_whichever_O_takes_it,_by_Å": 3.97, "saddles_on_the_way": 1, "film's_change": {"furthest_move": "O by 1.66 Å", "move_over_0.5_Å": "3 O and 1 Ga", "bonds_broken": "1 In–O, 3 Ga–O and 1 Zn–O", "bonds_made": "1 In–O and 2 Zn–O"}, "saddle": {"its_unstable_mode_moves_most": "O", "moving_O's_metals": "Ga at 1.94 Å (5 O), In at 2.19 Å (5 O), Zn at 2.30 Å (5 O), Zn at 2.33 Å (5 O)", "atoms_within_3.5_Å_of_the_moving_O_xyz": "O 0.00 0.00 0.00; Ga 1.06 -1.58 0.37; In 0.77 2.05 0.01; Zn -1.11 -0.47 1.96; Zn -0.95 -1.29 -1.70; O 1.48 -1.60 -1.49; O -0.29 -2.18 1.55; O -1.43 1.41 2.08; O 2.53 1.11 -0.89; Ga 1.94 -0.03 -2.24; O -0.18 2.45 -1.92; O -2.19 0.07 -2.22; O 2.63 -1.40 1.32; O 0.61 0.10 3.27", "imaginary_wavenumber_cm⁻¹": 116}, "end": {"it_is": "an oxide ion", "its_anions": [{"atom": "O", "its_metals_(and_how_many_O_each_has)": "Ga at 1.87 Å (4 O), In at 2.07 Å (6 O), Zn at 2.12 Å (5 O)", "Bader_charge_e": -1.31}]}, "end_over_the_start_eV": {"r²SCAN": 0.75, "HSE06": 0.8, "DD-PBE0": 0.8, "HISS": 0.77, "HSE06, relaxed": 0.8}, "barrier_eV": {"r²SCAN": 1.07, "HSE06": 1.16, "DD-PBE0": 1.18, "HISS": 1.25, "HSE06, relaxed": 1.15}, "barrier's_range_across_methods": {"eV": 0.18, "percent_of_their_mean": 15}, "zero-point_change_eV": -0.05, "rates": {"100 °C": {"prefactor_THz": 46.0, "log10_of_the_rate_per_second": {"r²SCAN": -0.8, "HSE06": -2.0, "DD-PBE0": -2.3, "HISS": -3.2, "HSE06, relaxed": -1.9}, "range_in_decades": 2.4}, "250 °C": {"prefactor_THz": 41.0, "log10_of_the_rate_per_second": {"r²SCAN": 3.3, "HSE06": 2.4, "DD-PBE0": 2.3, "HISS": 1.6, "HSE06, relaxed": 2.5}, "range_in_decades": 1.7}, "400 °C": {"prefactor_THz": 39.0, "log10_of_the_rate_per_second": {"r²SCAN": 5.6, "HSE06": 4.9, "DD-PBE0": 4.8, "HISS": 4.3, "HSE06, relaxed": 4.9}, "range_in_decades": 1.3}}}], "barriers_of_the_other_hops_that_were_found,_in_r²SCAN_at_the_lower_cutoff_eV": [1.99, 2.17, 2.34]}, {"charge": "0", "start": {"it_is": "a peroxide ion", "bonds": ["O–O at 1.478 Å"], "its_anions": [{"atom": "O", "its_metals_(and_how_many_O_each_has)": "Zn at 2.01 Å (5 O), In at 2.10 Å (6 O)", "Bader_charge_e": -0.7}, {"atom": "O", "its_metals_(and_how_many_O_each_has)": "Ga at 1.91 Å (4 O), Zn at 2.13 Å (5 O)", "Bader_charge_e": -0.73}]}, "other_charges'_lowest_forms,_with_electrons_at_the_conduction_edge": {"−1": {"away_Å": 7.6, "over_this_start,_with_that_move_but_no_barrier_eV": {"HSE06, relaxed": -0.77}}, "−2": {"away_Å": 7.7, "over_this_start,_with_that_move_but_no_barrier_eV": {"r²SCAN": -2.18, "HSE06": -2.47, "DD-PBE0": -3.26, "HISS": -3.15, "HSE06, relaxed": -2.55}}}, "search": "36 relaxations at neighbouring places, 21 NEBs and 26 saddles, some of which may be the same", "hops": [{"hop": "the O–O bond passes to another pair of O", "saddles_on_the_way": 1, "film's_change": {"furthest_move": "O by 1.86 Å", "move_over_0.5_Å": "4 O and 3 Zn", "bonds_broken": "1 In–O and 5 Zn–O", "bonds_made": "2 In–O and 4 Zn–O"}, "saddle": {"its_unstable_mode_moves_most": "O", "bonds": ["O–O at 1.946 Å", "O–O at 1.952 Å"], "its_anions": [{"atom": "O", "its_metals_(and_how_many_O_each_has)": "Ga at 1.85 Å (4 O), Zn at 2.03 Å (5 O), In at 2.48 Å (5 O)", "Bader_charge_e": -1.06}, {"atom": "O", "its_metals_(and_how_many_O_each_has)": "Ga at 1.86 Å (4 O), In at 2.09 Å (6 O), Zn at 2.45 Å (5 O)", "Bader_charge_e": -1.05}, {"atom": "O", "its_metals_(and_how_many_O_each_has)": "Zn at 1.91 Å (5 O), In at 2.56 Å (6 O)", "Bader_charge_e": -0.66}], "moving_O's_metals": "Zn at 1.91 Å (5 O), In at 2.56 Å (6 O)", "atoms_within_3.5_Å_of_the_moving_O_xyz": "O 0.00 0.00 0.00; Zn -1.20 -0.19 -1.47; O -1.38 1.22 0.63; O 0.87 -1.42 -1.02; In 1.27 1.91 -1.13; Zn 2.25 -0.05 1.43; O -0.04 1.00 -2.51; Ga -0.19 2.11 1.71; O 2.73 0.56 -0.36; In 0.36 -2.78 0.48; O -1.65 -2.11 0.98; Zn -2.44 -0.31 1.44; O 1.10 1.05 2.63; O 1.44 -1.80 2.11; Ga 2.62 -0.95 -1.45; O 0.86 3.10 0.58", "imaginary_wavenumber_cm⁻¹": 337}, "end": {"it_is": "a peroxide ion", "bonds": ["O–O at 1.496 Å"], "its_anions": [{"atom": "O", "its_metals_(and_how_many_O_each_has)": "Ga at 1.90 Å (4 O), Zn at 2.06 Å (5 O)", "Bader_charge_e": -0.74}, {"atom": "O", "its_metals_(and_how_many_O_each_has)": "Zn at 1.94 Å (4 O), In at 2.45 Å (6 O)", "Bader_charge_e": -0.7}]}, "end_over_the_start_eV": {"r²SCAN": 0.11, "HSE06": 0.18, "DD-PBE0": 0.18, "HISS": 0.21, "HSE06, relaxed": 0.17}, "barrier_eV": {"r²SCAN": 1.25, "HSE06": 1.7, "DD-PBE0": 1.77, "HISS": 2.04, "HSE06, relaxed": 1.69}, "barrier's_range_across_methods": {"eV": 0.8, "percent_of_their_mean": 47}, "zero-point_change_eV": -0.03, "rates": {"100 °C": {"prefactor_THz": 36.0, "log10_of_the_rate_per_second": {"r²SCAN": -3.3, "HSE06": -9.5, "DD-PBE0": -10.3, "HISS": -14.0, "HSE06, relaxed": -9.3}, "range_in_decades": 10.7}, "250 °C": {"prefactor_THz": 32.0, "log10_of_the_rate_per_second": {"r²SCAN": 1.5, "HSE06": -2.9, "DD-PBE0": -3.5, "HISS": -6.2, "HSE06, relaxed": -2.8}, "range_in_decades": 7.7}, "400 °C": {"prefactor_THz": 31.0, "log10_of_the_rate_per_second": {"r²SCAN": 4.2, "HSE06": 0.7, "DD-PBE0": 0.3, "HISS": -1.8, "HSE06, relaxed": 0.8}, "range_in_decades": 6.0}}}], "barriers_of_the_other_hops_that_were_found,_in_r²SCAN_at_the_lower_cutoff_eV": [1.32, 1.48, 1.53, 1.69, 1.96, 2.2], "notes": ["r²SCAN's search also met a minimum 0.16 eV under the start, with the defect 3.1 Å away and 9 of the atoms moved by over 0.5 Å.", "In r²SCAN, HSE06, DD-PBE0, HISS and relaxed HSE06, another charge's lowest form lies under the top of every hop that was found, so it may sooner change its charge in a film that has free electrons. Doing so in place may take more."]}], "note_on_the_runs": "A run of rough relaxations has up to four, with the time of all and the steps of the longest.", "run_times": ["rough r²SCAN relaxations of a search, in our DFT code, 15 runs (169 atoms): 325 to 1,023 s each on 4 vCPUs (AMD EPYC, Intel Xeon).", "rough r²SCAN bands, with their saddles and descents, in our DFT code, 33 runs (169 atoms): 139 to 4,171 s each on 4 vCPUs (AMD EPYC, Intel Xeon).", "r²SCAN saddle search and single point, in our DFT code, 3 runs (169 atoms): 290 to 322 s each on 8 vCPUs (AMD EPYC).", "single points in HSE06, DD-PBE0, HISS, with the search for lower states, in our DFT code, 6 runs (169 atoms): 39 to 57 s each on one H100.", "HSE06 saddle search and single point, in our DFT code, 3 runs (169 atoms): 30 to 33 s each on one H100.", "r²SCAN relaxation and single point, in our DFT code, 3 runs (169 atoms): 163 to 393 s each on 8 vCPUs (AMD EPYC, Intel Xeon).", "HSE06 relaxation and single point, in our DFT code, 3 runs (169 atoms): 22 to 30 s each on one H100.", "the whole cell's rough r²SCAN force constants, by finite differences, in our DFT code, 5 runs (169 atoms): 190 to 222 s each on one H100."]}